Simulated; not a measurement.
{"property": "nucleation of a metal on a surface: a small cluster, flat against heaped", "metal": "In", "atoms": 5, "substrate": "Mo(110)", "series": ["In clusters on Mo(110), by the number of atoms", "Clusters of 5 atoms on Mo(110), by the metal", "Clusters of 5 In atoms, by the substrate"], "slab": "The slab was cut from the bulk crystal, and its lowest 48 atoms are held. Its cell has 96 atoms.", "method": "Plane-wave PAW DFT, with a dipole correction, a 3×3 k-mesh and 0.15 eV of Gaussian smearing, from which the energies are extrapolated to none. r²SCAN+rVV10 (cutoff 450 eV) chose the structures. RPBE (420 eV) and PBEsol (420 eV) relaxed those again wherever they give a value, with no wider search. Each of these has its own lattice constant. In the DFT code each final energy had a search for lower electronic states with collinear spins, which doesn't try every magnetic order. There is no spin–orbit, zero-point or thermal term, and no vibrations were calculated. The free atom is in each method's lowest state, which needn't be the real atom's.", "search": "The learned potentials PET-MAD-S v1.6.0 and PET-OMat-S v1.0.0 (with D3) relaxed 200 random, grown and altered starts, and any that split or came within 4.3 Å of its periodic image was dropped. r²SCAN+rVV10 at 450 eV on a 2×2 k-mesh shifted off Γ began to relax 18 of their low structures, and went on with 8, of which 3 had the full settings. A potential also chose some of the relaxations' steps, but every structure here ends on DFT's own forces (at most 0.06 eV/Å, or 0.08 in the other relaxed methods).", "definitions": "A cluster is heaped if an atom sits on top of others, or stands over 1.2 Å above one and clearly further from the slab, so an upright one counts. Any other is called flat, and can be tilted, puckered or even three-dimensional. Either may be a saddle. One under which a bond of the slab has parted counts apart, as reacted. Reactions, alloying and defects weren't searched for. But for their difference, the energies are of the lower of flat and heaped, and a positive binding is a gain.", "known_errors": "This method missed our own marks against measurements. In r²SCAN+rVV10, dimers' binding on metals had a median error of 47% (0.09 eV; always guessing the measured median gives 34%), too strong in 6 of 14, with the right sign in 10 of 11 changes over 0.1 eV. Lone atoms' binding, nearly all on metals, had a median error of 26% (0.53 eV; always guessing the measured median gives 15%), too strong in 21 of 26, with the right sign in 48 of 62 changes over 0.1 eV. Whether the flat cluster of six is the lower gave the observed wetting in 50 of 59 pairs, and wrongly said 'wets' in 9 and 'does not wet' in 0, while guessing that metals alone are wetted gets 50. No nitride, silica or passivated face was among these. A search of twice the effort from another seed, on 25 random pairs of this sort, ended over 0.1 eV lower for 8 of 129 structures and as much higher for 1 (by at most 1.2 eV, or 11% of that one's binding against free atoms). It found 6 forms that the first hadn't, and missed 3. With a denser mesh (and a metal one layer thicker) or a wider sheet, the binding per atom of 12 clusters of four against free atoms moved by at most 0.09 eV (2%). Heaped less flat moved by at most 0.11 eV (10% of its mean size), but for one case whose new search missed the lowest heap, by 2.0 eV.", "doubts": ["Some of these results are doubtful; see the notes after them."], "energies_eV": {"heaped less flat, for the whole cluster (positive if flat is lower)": {"r²SCAN+rVV10": 0.96, "RPBE": 0.69, "PBEsol": 0.92}, "binding per atom, against lone adatoms": {"r²SCAN+rVV10": 0.23, "RPBE": 0.13, "PBEsol": 0.22}, "binding of the last atom, against a lone adatom": {"r²SCAN+rVV10": 0.27, "RPBE": 0.14, "PBEsol": 0.26}, "binding per atom, against free atoms": {"r²SCAN+rVV10": 3.57, "RPBE": 2.7, "PBEsol": 3.57}, "binding against two clusters, of 3 and 2 atoms": {"r²SCAN+rVV10": 0.39, "RPBE": 0.22, "PBEsol": 0.37}}, "agreement_on_the_sign": {"heaped less flat, for the whole cluster (positive if flat is lower)": "all 3 methods agree", "binding per atom, against lone adatoms": "all 3 methods agree"}, "structures_in_r²SCAN+rVV10": {"surface_cell_ang": [[10.89, -7.7], [7.26, 10.27]], "flat": {"shape": "planar", "raised_atoms": 0, "distances_between_neighbours_ang": [2.93, 2.94, 3.02, 3.06, 3.17, 3.21, 3.45], "each_atom's_nearest_in_the_slab_ang": ["Mo 2.86, Mo 2.92, Mo 2.97", "Mo 2.78, Mo 2.92, Mo 3.13", "Mo 2.86, Mo 2.99, Mo 3.06", "Mo 2.78, Mo 2.91", "Mo 2.86, Mo 2.87, Mo 3.11"], "heights_over_the_clean_slab's_highest_atom_but_H_ang": [2.4, 2.33, 2.44, 2.35, 2.39], "largest_move_of_a_slab_atom_but_H_ang": 0.09, "bader_charge_e": -0.13, "atoms'_Hirshfeld_moments_muB": [0.0, 0.0, 0.0, 0.0, 0.0], "moment_of_the_cell_muB": 0.0, "work_function_eV": 4.55, "binding_within_the_cluster_lifted_off_and_frozen_eV": 6.81, "binding_of_that_frozen_cluster_to_the_slab_eV": 11.04, "distance_to_its_periodic_image_ang": 7.9, "atoms_from_its_middle_ang": ["In 2.82 -1.13 0.02", "In 1.67 1.71 -0.05", "In -0.11 -1.23 0.06", "In -3.04 -1.04 -0.03", "In -1.35 1.69 0.00"], "nearest_slab_atoms_ang": ["Mo 2.48 2.97 -2.40", "Mo -3.94 -2.24 -2.37", "Mo 3.38 0.40 -2.33", "Mo -2.08 0.35 -2.41", "Mo -1.23 -2.28 -2.36", "Mo -0.23 2.95 -2.31", "Mo 0.62 0.32 -2.39", "Mo 1.50 -2.27 -2.33", "Mo 4.27 -2.23 -2.32", "Mo -2.99 2.93 -2.32", "Mo -4.82 0.35 -2.33"]}, "heaped": {"shape": "three-dimensional", "raised_atoms": 1, "distances_between_neighbours_ang": [2.89, 2.89, 3.13, 3.15, 3.16, 3.16, 3.17, 3.17], "each_atom's_nearest_in_the_slab_ang": ["Mo 2.86, Mo 2.86, Mo 3.04", "Mo 2.68, Mo 3.03", "Mo 4.28", "Mo 2.68, Mo 3.03", "Mo 2.86, Mo 2.86, Mo 3.04"], "heights_over_the_clean_slab's_highest_atom_but_H_ang": [2.37, 2.34, 4.38, 2.34, 2.37], "largest_move_of_a_slab_atom_but_H_ang": 0.12, "bader_charge_e": -0.08, "atoms'_Hirshfeld_moments_muB": [0.0, 0.0, 0.0, 0.0, 0.0], "moment_of_the_cell_muB": 0.0, "work_function_eV": 4.48, "binding_within_the_cluster_lifted_off_and_frozen_eV": 6.79, "binding_of_that_frozen_cluster_to_the_slab_eV": 10.09, "distance_to_its_periodic_image_ang": 8.5, "atoms_from_its_middle_ang": ["In -1.97 1.40 -0.39", "In 1.18 1.67 -0.42", "In 0.01 -0.01 1.62", "In -1.18 -1.67 -0.42", "In 1.98 -1.40 -0.39"], "nearest_slab_atoms_ang": ["Mo 1.87 2.65 -2.82", "Mo -1.87 -2.65 -2.82", "Mo 2.76 0.06 -2.72", "Mo -0.87 2.62 -2.72", "Mo 0.86 -2.62 -2.72", "Mo -2.76 -0.06 -2.72", "Mo 0.00 0.00 -2.66", "Mo 3.61 -2.55 -2.68", "Mo -3.61 2.55 -2.67"]}}, "lone_adatom": {"binding_against_the_free_atom_eV": {"r²SCAN+rVV10": 3.34, "RPBE": 2.57, "PBEsol": 3.35}, "in_r²SCAN+rVV10": {"each_atom's_nearest_in_the_slab_ang": ["Mo 2.77, Mo 2.77, Mo 3.11, Mo 3.11"], "heights_over_the_clean_slab's_highest_atom_but_H_ang": [2.23], "largest_move_of_a_slab_atom_but_H_ang": 0.06, "bader_charge_e": 0.03, "atoms'_Hirshfeld_moments_muB": [0.0], "moment_of_the_cell_muB": 0.0, "work_function_eV": 4.63}}, "free_atom's_unpaired_electrons": {"r²SCAN+rVV10": 1.0, "RPBE": 1.0, "PBEsol": 1.0}, "clean_slab_in_r²SCAN+rVV10": {"work_function_eV": 4.75}, "other_runs": "Those of the lone adatom, the clean slab and the other references are in this pair's record of two atoms, and each smaller cluster's in its own.", "notes_on_the_results": {"doubts": ["With 4 and 5 In a learned potential gave a lower structure that came too near its periodic image, such as an endless chain, so a larger cell may hold a lower and longer shape."]}, "run_times": ["search for a cluster's structures on the learned potential PET-MAD-S v1.6.0 (101 atoms): 439 s on 8 vCPUs (AMD EPYC).", "search for a cluster's structures on the learned potential PET-OMat-S v1.0.0 (101 atoms): 310 s on 8 vCPUs (AMD EPYC).", "r²SCAN+rVV10 points of a first look at a cluster (first steps chosen on PET-MAD-S v1.6.0, corrected to them), in the DFT code, 8 runs (101 atoms): 249 to 416 s each on 8 vCPUs (AMD EPYC 9755, Intel Xeon).", "r²SCAN+rVV10 points of a first look at a cluster (first steps chosen on PET-OMat-S v1.0.0, corrected to them), in the DFT code, 10 runs (101 atoms): 151 to 382 s each on 8 vCPUs (AMD EPYC, AMD EPYC 9755).", "r²SCAN+rVV10 points that relax a cluster (first steps chosen on PET-MAD-S v1.6.0, corrected to them), in the DFT code, 4 runs (101 atoms): 152 to 594 s each on 8 vCPUs (AMD EPYC 9755).", "r²SCAN+rVV10 points that relax a cluster (first steps chosen on PET-OMat-S v1.0.0, corrected to them), in the DFT code (101 atoms): 254 s on 8 vCPUs (AMD EPYC 9755).", "r²SCAN+rVV10 points that relax a cluster, with the search for lower states (first steps chosen on PET-OMat-S v1.0.0, corrected to them), in the DFT code, 2 runs (101 atoms): 908 to 1,130 s each on 32 vCPUs (AMD EPYC 9755, Intel Xeon).", "r²SCAN+rVV10 points that relax a cluster, with the search for lower states (first steps chosen on PET-MAD-S v1.6.0, corrected to them), in the DFT code (101 atoms): 1,248 s on 32 vCPUs (Intel Xeon).", "RPBE points that relax a cluster, with the search for lower states (first steps chosen on PET-OMat-S v1.0.0, corrected to them), in the DFT code (101 atoms): 543 s on 32 vCPUs (AMD EPYC 9755).", "PBEsol points that relax a cluster, with the search for lower states (first steps chosen on PET-OMat-S v1.0.0, corrected to them), in the DFT code (101 atoms): 368 s on 32 vCPUs (Intel Xeon).", "r²SCAN+rVV10 single points of a cluster lifted off its slab, with the search for lower states, in the DFT code, 2 runs (5 atoms): 144 to 147 s each on 8 vCPUs (AMD EPYC 9755).", "RPBE points that relax a cluster, with the search for lower states (first steps chosen on PET-MAD-S v1.6.0, corrected to them), in the DFT code (101 atoms): 442 s on 32 vCPUs (AMD EPYC 9755).", "PBEsol points that relax a cluster, with the search for lower states (first steps chosen on PET-MAD-S v1.6.0, corrected to them), in the DFT code (101 atoms): 351 s on 32 vCPUs (Intel Xeon)."]}